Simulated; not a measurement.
{"material": "amorphous Si₄₅Al₃₂Y₂₃ oxide", "family": "silicate, aluminate and oxynitride glasses", "design": {"Al": 32, "Mg": 0, "Sr": 0, "La": 0, "Y": 23, "Sc": 0, "Ta": 0, "Ti": 0, "nitrogen": 0}, "nominal_atomic_percent": {"Si": 16.51, "Al": 11.74, "Y": 8.44, "O": 63.3}, "method": "One small cell of this glass, which a learned potential quenched from the melt. r²SCAN in the DFT code relaxed the atoms without spin, in a cell whose volume the potential had set, and HSE06 was run on the result. A gap lies between a cell's highest filled and lowest empty levels at Γ, so tail and defect states count. The formation energy is from the elements' crystals and O₂ and N₂ molecules, with no correction. The quench is many orders of magnitude faster than any real melt's, and the glass has no hydrogen or pores, so a deposited film may be denser or lighter. This composition may crystallise or unmix when it is really melted.", "check_against_measurements": "None of these values has been checked against measurements.", "atoms_in_the_cell": {"Al": 9, "O": 50, "Si": 13, "Y": 7}, "shows_crystalline_order": false, "formation_energy_ev_per_atom": -3.176, "r2scan_gap_ev": 4.506, "hse06_gap_ev": 5.499, "relaxation": {"converged": true, "steps": 8, "energy_change_ev": -0.132, "largest_force_left_ev_per_angstrom": 0.027}, "structure_from_the_learned_potential": {"cubic_cell_side_angstrom": 10.236, "positions_angstrom": {"Al": [[8.52, 8.892, 3.37], [8.825, 2.64, 4.259], [5.759, 3.68, 3.134], [8.157, 5.081, 6.041], [0.531, 5.588, 4.119], [5.054, 3.353, 10.029], [8.155, 5.5, 2.003], [3.158, 7.618, 4.856], [0.744, 5.163, 1.031]], "O": [[10.157, 8.958, 4.01], [9.916, 6.706, 5.243], [9.176, 4.312, 4.728], [1.691, 4.313, 4.819], [0.519, 3.207, 0.565], [3.411, 6.128, 5.976], [5.173, 3.549, 1.527], [1.659, 8.251, 5.919], [7.623, 7.4, 3.169], [0.363, 8.251, 9.668], [2.133, 6.583, 3.684], [9.702, 2.078, 2.822], [0.684, 0.83, 7.524], [2.607, 8.848, 0.733], [7.518, 10.065, 4.184], [6.609, 0.462, 1.826], [6.945, 6.21, 5.481], [2.747, 7.566, 8.586], [9.908, 5.563, 9.879], [8.138, 1.14, 7.593], [6.212, 7.413, 8.848], [7.428, 9.375, 9.982], [4.104, 0.033, 8.676], [8.327, 3.834, 1.498], [6.681, 5.201, 3.085], [8.749, 1.428, 0.433], [6.966, 2.393, 3.735], [4.088, 8.992, 5.741], [2.19, 4.259, 1.853], [9.048, 9.49, 1.803], [9.619, 1.614, 5.499], [2.027, 6.308, 0.485], [4.895, 7.079, 3.835], [6.298, 2.623, 9.004], [4.942, 7.074, 0.854], [7.418, 6.166, 0.485], [8.898, 3.344, 8.744], [1.0, 4.357, 7.888], [8.878, 5.738, 7.58], [2.785, 0.997, 5.58], [2.883, 9.322, 3.618], [3.38, 3.728, 6.63], [9.415, 9.178, 6.514], [5.079, 5.064, 9.42], [7.394, 3.575, 6.657], [4.34, 4.275, 4.075], [3.209, 3.181, 9.892], [4.973, 0.727, 3.97], [9.964, 5.686, 2.425], [2.207, 1.468, 1.621]], "Si": [[3.275, 4.647, 5.27], [9.459, 0.598, 6.809], [9.357, 2.639, 1.328], [6.436, 6.597, 4.02], [6.487, 0.794, 3.455], [7.973, 0.091, 0.903], [1.881, 7.787, 9.973], [2.194, 2.894, 0.93], [5.931, 6.34, 10.017], [7.576, 2.674, 8.001], [3.715, 10.213, 4.708], [0.125, 8.238, 5.47], [9.764, 4.691, 8.513]], "Y": [[5.089, 9.136, 9.999], [3.081, 5.338, 8.182], [3.647, 5.915, 2.23], [1.451, 2.614, 6.346], [8.593, 7.504, 9.162], [1.326, 9.857, 2.208], [2.592, 9.665, 7.431]]}}, "structure_relaxed_by_dft": {"cubic_cell_side_angstrom": 10.236, "positions_angstrom": {"Al": [[8.531, 8.892, 3.385], [8.822, 2.615, 4.289], [5.729, 3.677, 3.132], [8.101, 5.017, 6.048], [0.525, 5.595, 4.135], [5.063, 3.326, 10.034], [8.139, 5.468, 1.963], [3.166, 7.654, 4.877], [0.725, 5.144, 1.015]], "O": [[10.167, 8.986, 4.026], [9.932, 6.724, 5.253], [9.162, 4.298, 4.744], [1.699, 4.339, 4.834], [0.536, 3.229, 0.604], [3.408, 6.151, 5.971], [5.176, 3.421, 1.536], [1.688, 8.297, 5.915], [7.608, 7.415, 3.222], [0.314, 8.175, 9.488], [2.104, 6.641, 3.678], [9.691, 2.081, 2.832], [0.713, 0.833, 7.529], [2.391, 8.782, 0.802], [7.546, 10.105, 4.163], [6.66, 0.448, 1.787], [6.895, 6.143, 5.481], [2.778, 7.628, 8.607], [9.831, 5.529, 9.892], [8.144, 1.087, 7.607], [6.19, 7.415, 8.847], [7.498, 9.401, 9.926], [4.101, 0.086, 8.78], [8.302, 3.804, 1.446], [6.661, 5.204, 3.047], [8.845, 1.39, 0.441], [6.963, 2.405, 3.715], [4.131, 9.039, 5.759], [2.207, 4.292, 1.869], [9.076, 9.448, 1.803], [9.633, 1.621, 5.529], [1.995, 6.24, 0.345], [4.887, 7.092, 3.842], [6.316, 2.58, 9.022], [4.917, 7.126, 0.842], [7.388, 6.191, 0.486], [8.918, 3.301, 8.686], [0.999, 4.388, 7.907], [8.842, 5.684, 7.57], [2.825, 1.033, 5.57], [2.905, 9.333, 3.648], [3.394, 3.754, 6.642], [9.434, 9.177, 6.514], [5.073, 5.056, 9.466], [7.368, 3.492, 6.64], [4.324, 4.308, 4.068], [3.213, 3.177, 9.904], [4.983, 0.737, 3.915], [9.949, 5.668, 2.423], [2.253, 1.496, 1.656]], "Si": [[3.285, 4.665, 5.284], [9.488, 0.59, 6.826], [9.368, 2.637, 1.335], [6.419, 6.582, 4.023], [6.509, 0.809, 3.413], [8.042, 0.067, 0.885], [1.808, 7.767, 9.929], [2.229, 2.916, 0.966], [5.895, 6.361, 10.031], [7.577, 2.616, 7.995], [3.745, 0.003, 4.713], [0.153, 8.253, 5.474], [9.747, 4.674, 8.515]], "Y": [[5.195, 9.181, 9.991], [3.067, 5.382, 8.201], [3.586, 6.013, 2.224], [1.476, 2.626, 6.376], [8.543, 7.477, 9.087], [1.311, 9.914, 2.286], [2.651, 9.683, 7.457]]}}, "run_times": ["a learned potential's quench at 7 K/ps in LAMMPS, 4 melts to a run, 4 runs (398 to 403 atoms): 4,813 to 4,855 s each on 4 vCPUs (AMD EPYC).", "a learned potential's quench of 6 small cells in LAMMPS (79 atoms): 268 s on 4 vCPUs (Intel Xeon).", "r²SCAN relaxation, 6 runs (79 atoms): 21 to 41 s each on 16 vCPUs (AMD EPYC).", "r²SCAN single point, 6 runs (79 atoms): 6 to 16 s each on 16 vCPUs (AMD EPYC, Intel Xeon).", "HSE06 single point, 6 runs (79 atoms): 11 to 39 s each on 16 vCPUs (AMD EPYC, Intel Xeon)."]}